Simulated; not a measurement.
{"reaction": "Ga(C2H5)3 + HI → Ga(C2H5)2I + C2H6", "what": "Protolysis in the gas: the I of HI takes the place of C2H5 on Ga, and that leaves with its H.", "about": "One reaction of two uncharged molecules in the gas. The first is a precursor for atomic layer or chemical vapour deposition, a fragment of one or the product of its earlier exchanges, and the other a co-reactant, etchant, by-product or radical that it may meet. Such reactions run where doses overlap, and are only analogues of those on a surface. The reaction was listed by rule, so the same pair may react faster in another way, and its molecules may never have been made. Each is taken as a monomer, though some, such as BH3 and many of Al's, dimerise. Formulas show which atoms are joined, and no multiple bonds.", "method": {"program": "PySCF 2.15.1, in Gaussian basis sets with density fitting. Elements beyond Kr have scalar-relativistic core potentials, and lighter ones no relativity.", "search": "The learned potential OrbMol-v2 searched each molecule's shapes, conformers and spins. It sought the path from random guesses with the bonds half made, and by drawing the free molecules together, and followed each saddle down on both sides. Isomers of one complex are taken to interconvert freely.", "structures": "The lowest few forms of each molecule and the lowest path's saddles were relaxed in ωB97X-D3(BJ), in def2-TZVP with def2-SVP on C and H. So were that path's intermediates, and the reactants' complex and the deepest one where the potential binds them by over 34 kJ/mol, in one whole spin. That functional also gave the harmonic vibrations (by finite differences), the dipoles, the Mayer bond orders and the Hirshfeld charges, whose free atoms are spherical, spin-restricted Hartree–Fock ones.", "energies": "Single points on those structures in def2-TZVPD, with no counterpoise correction. ωB97M-V is the main method, and each molecule has the spin that is lowest in it. Open shells are unrestricted, and so is a singlet saddle, pair's complex or molecule with a partly filled d shell, where ωB97X-D3(BJ) finds that lower. Those states were tested for stability only in that functional, from which the others start. The d⁰ molecules of Cr, Ru and Os were tested too, unless a doubt says otherwise, but are taken as open shells only where all four functionals prefer that by 8 kJ/mol or more, since exact exchange favours it. Other singlet molecules are restricted and untested. r²SCAN has no exact exchange, and usually puts barriers too low. Spin–orbit coupling is left out, but for the levels of free O, OH and halogen atoms, which are from separate first-order PBE0 runs in our DFT code.", "CCSD(T)": "On restricted Hartree–Fock orbitals with a frozen core, in def2-TZVPP, plus MP2's change on going to def2-QZVPP. It isn't extrapolated to a complete basis. Transition metals' outer s and p shells, and the d shells of Ga to Br and In to I, are correlated in these valence bases with no counterpoise correction, which overbinds their saddles and complexes (by up to 26 kJ/mol, or 39%, in a few tests in MP2).", "thermal_terms": "Ideal gases at 1 bar, of rigid rotors with unscaled harmonic vibrations, each in one conformer. The entropy of modes under about 100 cm⁻¹ is damped by Grimme's formula. All the methods share these terms.", "rates": "Transition-state theory from the free reactants over each saddle, with Eckart's tunnelling. That is in series with their meeting, as hard spheres 5 Å across, and with the products' parting, by detailed balance with such a meeting (or for a single product, with its falling apart at kT/h). They're forward rates, in the limit of high pressure, with any complex in a steady state. An error of 10 kJ/mol changes one eightfold at 300 °C. The shared entropies' error can be tenfold too, and isn't in the spread."}, "known_errors": ["Against measurements on small molecules, ωB97M-V missed three of our five marks. Its reaction enthalpies are off by 7 kJ/mol on average (8%) in 27 cases with no transition metal, which passed, and by 20 (24%) in 14 with one, which missed. Its 16 rates of abstraction are off threefold on average, which passed. Its 12 other rates are off twentyfold, and their changes between like cases by 106%, which missed. The worst are its only two of transition metals: Ti(NMe2)4 with NH3 is ten million times too slow, for no known reason, and Fe(CO)4 with H2, which changes spin, 20,000 times too fast. Its 20 activation energies are off by 7 kJ/mol (42%), which missed. In that order CCSD(T), which lacks that Ti case, is off by 6%, 16%, elevenfold, eightfold and 21%. Four more cases have no calculated rate. Nearly all the rates are of silanes and germanes, and none is of Mo, W, Ru, Rh or Ir, nor of an exchange between centres, a silylation, an addition to an oxo or a transfer of O.", "In 47 random cases with a rate, most of them small, a separate search from other random starts gave one over ten times higher in 1 (2%), by 300,000 times, and over ten times lower in 2.", "DFT refines only the potential's lowest saddle for a stage, unless that fails. "], "molecules": {"Ga(C2H5)3": {"spin": "singlet", "reacting_bonds": ["Ga–C 1.98 Å, order 1.01"], "charges_e": ["Ga +0.50"], "dipole_D": 0.0, "symmetry_number": 3}, "HI": {"spin": "singlet", "reacting_bonds": ["H–I 1.61 Å, order 0.99"], "dipole_D": 0.51, "symmetry_number": 1}, "Ga(C2H5)2I": {"spin": "singlet", "reacting_bonds": ["Ga–I 2.49 Å, order 1.05"], "charges_e": ["Ga +0.46"], "dipole_D": 2.81, "symmetry_number": 2}, "C2H6": {"spin": "singlet", "reacting_bonds": ["H–C 1.10 Å, order 0.98"], "dipole_D": 0.0, "symmetry_number": 6}}, "reaction_enthalpy_at_298_K_kJ_mol": {"ωB97M-V": -168.0, "PW6B95-D3(BJ)": -178.0, "PBE0-D3(BJ)": -173.9, "r²SCAN-D4": -173.5, "CCSD(T)": -167.4, "range": "10.6 kJ/mol, 6% of their mean size", "signs": "agree"}, "of_which_zero_point_kJ_mol": 16.5, "reaction_entropy_at_298_K_J_mol_K": -0.2, "ωB97M-V_reaction_free_energy_at_1_bar_kJ_mol": {"100 °C": -168.2, "200 °C": -168.5, "300 °C": -168.6, "400 °C": -168.6}, "paths": [{"whole_spin": "singlet", "tries": 208, "path": "The lowest found. A lower one may exist.", "stages": [{"saddle_between": "the reactants' complex and the products' complex, by descents on the potential, whose saddle is like this one", "imaginary_mode_cm-1": "590i", "enthalpy_over_the_free_reactants_at_298_K_kJ_mol": {"ωB97M-V": 8.9, "PW6B95-D3(BJ)": 0.7, "PBE0-D3(BJ)": -9.8, "r²SCAN-D4": -13.7, "range": "22.6 kJ/mol, 273% of their mean size", "signs": "differ"}, "of_which_zero_point_kJ_mol": 4.0, "entropy_at_298_K_J_mol_K": -151.7, "parting": ["Ga–C 2.08 Å, order 0.77", "H–I 1.75 Å, order 0.67"], "forming": ["Ga–I 2.93 Å, order 0.33", "H–C 1.71 Å, order 0.16"], "charge_on_the_first_reactants_atoms_e": 0.0, "structure_Å": "Ga 0.00 0.00 0.00; C 1.55 0.27 1.18; H 1.69 -0.63 1.79; H 2.45 0.36 0.55; C 1.40 1.51 2.08; H 0.51 1.43 2.72; H 1.28 2.43 1.48; H 2.27 1.66 2.73; C -1.11 1.34 -0.93; H -0.45 1.88 -1.64; H -1.43 2.09 -0.19; C -2.31 0.74 -1.66; H -1.99 0.00 -2.42; H -2.98 0.21 -0.97; H -2.91 1.51 -2.18; C -0.07 -1.89 -0.85; H 0.38 -1.54 -1.80; H -1.04 -2.32 -1.17; C 0.82 -2.94 -0.19; H 0.42 -3.26 0.79; H 1.83 -2.55 0.00; H 0.93 -3.85 -0.81; I -1.94 -1.05 1.92; H -1.11 -1.53 0.45"}]}], "rates": {"°C": [100, 200, 300, 400], "log10_rate_constant_cm3_per_molecule_and_s": {"ωB97M-V": [-15.5, -15.1, -14.8, -14.6], "PW6B95-D3(BJ)": [-14.4, -14.2, -14.1, -13.9], "PBE0-D3(BJ)": [-13.0, -13.1, -13.1, -13.1], "r²SCAN-D4": [-12.4, -12.7, -12.8, -12.8], "range": [3.1, 2.4, 2.0, 1.8]}, "ωB97M-V_log10_chance_per_collision": [-5.9, -5.6, -5.3, -5.1], "ωB97M-V_limited_at_300_°C_by": "a saddle", "ωB97M-V_tunnelling_factor_at_the_highest_saddle": [1.2, 1.1, 1.1, 1.1]}, "run_times": ["search over shapes, conformers and spins, with the learned potential OrbMol-v2, 4 runs (2 to 22 atoms): 7 to 60 s each on 4 vCPUs (AMD EPYC, Intel Xeon).", "ωB97X-D3(BJ) relaxations and vibrations, and single points in four functionals, in PySCF, 2 runs (16 to 22 atoms): 732 to 920 s each on 8 vCPUs (AMD EPYC).", "ωB97X-D3(BJ) relaxations and vibrations, and single points in four functionals, in PySCF, 2 runs (2 to 8 atoms): 11 to 34 s each on 4 vCPUs (AMD EPYC).", "search for a reaction's path, with the learned potential OrbMol-v2, 2 runs (24 atoms): 681 to 1,013 s each on 16 vCPUs (AMD EPYC).", "ωB97X-D3(BJ) saddle search and vibrations, and single points in four functionals, in PySCF (24 atoms): 2,050 s on 8 vCPUs (AMD EPYC).", "CCSD(T) in a triple-zeta basis, and MP2 in that and a quadruple-zeta one, in PySCF, 2 runs (16 to 22 atoms): 2,020 to 4,328 s each on 32 vCPUs (AMD EPYC, Intel Xeon).", "CCSD(T) in a triple-zeta basis, and MP2 in that and a quadruple-zeta one, in PySCF, 2 runs (2 to 8 atoms): 5 to 32 s each on 4 vCPUs (AMD EPYC, Intel Xeon)."]}